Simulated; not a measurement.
{"film": "amorphous In–Ga–Zn oxide (In:Ga:Zn = 2:3:1)", "defect": "an added O₂ molecule", "series": "O₂ molecules in amorphous In–Ga–Zn oxide (In:Ga:Zn = 2:3:1), from site to site", "method": "Plane-wave PAW DFT in our DFT code, at the one k-point (¼, ¼, ¼) and at the film's own fixed lattice. r²SCAN found the structures, with the middle of a smooth cutoff at 330 eV in the searches and then at 540 eV. HSE06, DD-PBE0 and HISS are single points at those structures, at 510 eV. DD-PBE0 has 1/ε∞ = 0.282 of exact exchange, by the film's calculated ε∞, and HISS is a double range-separated hybrid. An even number of electrons was relaxed without spin, and then tested for a lower magnetic state in r²SCAN, but not in the hybrids. \"HSE06, relaxed\" is no single point, but has each structure converged again in HSE06. At each charge DFT relaxed starting structures about the site. Where a first round of those gave a form of the wanted sort, with an even number of electrons, a learned potential proposed more. The lowest form of that sort was taken, which needn't be the lowest in the cell. Where hops were searched, it then settled, step by step, into any lower minimum that it reaches with its charge kept, either over less than 0.2 eV or, if that minimum is no hop away, by a way no higher than its lowest hop. The film wasn't annealed about it. The two added O stay bonded: as a molecule at 0, a superoxide at −1 and a peroxide at −2. Unlike other even forms, the molecule was relaxed with spin, as a triplet, and has to keep at least 1.4 of its spin of 2 on its own atoms. Two separate added O may lie lower, and so may the charge −4, as two oxide ions. The first starts lay within about 3.5 Å of the chosen O, and were followed wherever they relaxed to. No dispersion correction was added, which would lower a molecule's energy in the film. Its turning and rattling are treated as harmonic vibrations, which is crude in a wide void. A hop moves the defect by over 1.5 Å, or changes which anions are bonded to each other. It keeps its charge all the way, and in r²SCAN has a barrier back of at least 0.15 eV. Ways on which the charge leaves for a band weren't aimed at, and don't count. A hop may only cross the void that it's in, and leaving that can take several times as much, so the lowest doesn't show how mobile it is. It starts beside its cell's widest void, so the barriers to leaving that are probably higher than those between narrower places. Only the triplet's moves to other voids were aimed at, and at most sites only to those in which the molecule has at least 1.6 of its spin. That shuts out narrow voids, and any where it shares its spin with the film's O. A way counts if it keeps 1.4 at every minimum, though it may have less at a saddle. Splitting, or bonding to the film's O as a singlet, may be easier. A hop's barrier is r²SCAN's highest saddle over the start, with no zero-point energy or correction for images. Where it has several, those within 0.1 eV of that one were tested too, and some lower ones, as where its prefactor is large. Its rate adds the waiting time over any of them that lengthens the wait by a quarter or more in some method. An untested one may still be the slowest. A rate is along that one way, and counts no time in any minimum but the start. A hop's end may fall further. A single hop may be undone, so these aren't the activation energies of diffusion. Climbing-image nudged elastic bands (NEBs) ran towards the likeliest neighbouring minima. A saddle was sought at each hump, and any that converged was relaxed down both sides, until saddles, or NEBs with no hump, joined the two ends, or a few rounds had run. The lowest hops found are given, with each sort of end in turn. Rates are from harmonic transition-state theory with quantum modes and no thermal expansion, times Skodje and Truhlar's tunnelling factor for a parabolic barrier. A prefactor is one saddle's rate divided by exp(−barrier/kT), so it includes the zero-point energy, which the barrier leaves out. Every method's rate has r²SCAN's prefactor, in which any other mode within 15 cm⁻¹ of zero counts as 15. The modes are the whole cell's, at the lower cutoff. Structures and charges are r²SCAN's. A way that was still unjoined after a few rounds of NEBs was dropped, unless those put it under every joined hop, in which case more were run. In, Ga and Zn count as bonded to O, F or N within 2.65, 2.35 and 2.5 Å, and to Cl within 0.35 more. Two anions are bonded within 2.1 Å, or 2.3 with Cl. A metal's count of O leaves out an added O₂. Its bond to O is broken or made if it passes that length by 0.15 Å on both sides.", "film's_making": "The film is modelled by 8 cubic, periodic and stoichiometric cells of 174 atoms, with no surface and no hydrogen of their own. A learned potential cooled each from a melt, at 10 K/ps from 1,900 to 700 K, at no pressure. r²SCAN relaxed the cells to zero pressure, though a cube keeps a shear stress of about 1 GPa, and aged them: it put a vacancy (neutral, and +2) or a proton at each O, or a hydride beside each metal atom, relaxed, undid that and relaxed again, and kept any form that was over 0.04 eV lower with no O–O or metal–metal bond. A wider search can still find lower ones. A sputtered or ALD film isn't made so, and its structure may differ.", "known_errors": "At 14 sites of seven such defects in two compositions, r²SCAN's search was repeated with about twice the starts and paths. Two, of F and Cl in an O's place, found lower starts and hadn't ended. Of the others' 14 lowest barriers, eight stayed within 0.05 eV, and six fell, by 3 to 23%, so a lower hop is often missed. Converged again in cells four times as large, in r²SCAN at the lower cutoff, 13 barriers moved by 0.06 eV (root mean square; 4% of their mean), and one of them by about 20%. Another, which moves 26 atoms, didn't converge there. At the same structures, 94 r²SCAN barriers, none of them O₂'s, differed in VASP by 0.05 eV (root mean square; 4% of their mean), and the oxide ion's by 9%. Against the RPA at the same structures, 131 barriers of F, Cl, N₂ and the oxide ion differed by 8% in r²SCAN, 4% in HSE06, 5% in DD-PBE0 and 14% in HISS (root mean squares, over their mean of 1.3 eV). These defects' prefactors weren't tested, and nor was the harmonic approximation.", "lab_check": "We know of no measured barrier or rate that is surely this defect's, so these values are unchecked.", "cell": {"atoms": "In24 Ga36 Zn12 O102", "side_Å": 13.04, "film's_density_g/cm³": 5.81}, "site": "cell 4, site 130, an O that was chosen beside its cell's widest void", "charges": [{"charge": "0", "start": {"it_is": "a triplet O₂ molecule", "bonds": ["O–O at 1.216 Å"], "its_anions": [{"atom": "O", "its_metals_(and_how_many_O_each_has)": "none", "Bader_charge_e": -0.16, "spin": 0.8}, {"atom": "O", "its_metals_(and_how_many_O_each_has)": "none", "Bader_charge_e": -0.02, "spin": 0.94}]}, "other_charges'_lowest_forms,_with_electrons_at_the_conduction_edge": {"−1": {"away_Å": 0.5, "over_this_start,_with_that_move_but_no_barrier_eV": {"r²SCAN": -0.56, "HSE06": -0.83, "DD-PBE0": -1.28, "HISS": -1.33, "HSE06, relaxed": -0.86}}, "−2": {"away_Å": 0.4, "over_this_start,_with_that_move_but_no_barrier_eV": {"r²SCAN": -1.18, "HSE06": -1.72, "DD-PBE0": -2.58, "HISS": -2.57, "HSE06, relaxed": -1.8}}}, "search": "12 relaxations at neighbouring places, 3 NEBs and 4 saddles, some of which may be the same", "hops": [{"hop": "O₂ moves to another place", "its_move_Å": 5.85, "saddles_on_the_way": 2, "film's_change": {"furthest_move": "O by 6.13 Å", "move_over_0.5_Å": "3 O", "bonds_made": "1 Zn–O"}, "saddle": {"its_unstable_mode_moves_most": "O", "bonds": ["O–O at 1.220 Å"], "its_anions": [{"atom": "O", "its_metals_(and_how_many_O_each_has)": "none", "Bader_charge_e": -0.09, "spin": 0.87}, {"atom": "O", "its_metals_(and_how_many_O_each_has)": "none", "Bader_charge_e": -0.08, "spin": 0.9}], "atoms_within_3.5_Å_of_the_moving_O_xyz": "O 0.00 0.00 0.00; O 1.00 -0.44 -0.55; O 1.29 -0.50 2.01; Ga -1.25 0.32 -2.08; O 0.46 1.07 -2.35; O -1.36 -1.47 -1.72; Ga 0.49 -2.09 1.57; O -2.24 1.21 -0.81; Ga 2.71 0.38 1.21; O -1.28 -1.90 1.92; O 1.04 -2.86 -0.12; O -0.11 3.03 0.46; In 1.10 2.68 -1.19; O 2.70 1.62 -0.29; Zn 0.76 0.98 3.16", "imaginary_wavenumber_cm⁻¹": 65}, "end": {"it_is": "a triplet O₂ molecule", "bonds": ["O–O at 1.213 Å"], "its_anions": [{"atom": "O", "its_metals_(and_how_many_O_each_has)": "none", "Bader_charge_e": -0.08, "spin": 0.89}, {"atom": "O", "its_metals_(and_how_many_O_each_has)": "Zn at 2.31 Å (5 O)", "Bader_charge_e": -0.09, "spin": 0.85}]}, "end_over_the_start_eV": {"r²SCAN": 1.17, "HSE06": 1.16, "DD-PBE0": 1.14, "HISS": 1.1, "HSE06, relaxed": 1.17}, "barrier_eV": {"r²SCAN": 1.86, "HSE06": 1.84, "DD-PBE0": 1.82, "HISS": 1.8, "HSE06, relaxed": 1.85}, "barrier's_range_across_methods": {"eV": 0.06, "percent_of_their_mean": 3}, "zero-point_change_eV": 0.03, "other_saddles_that_slow_it": [{"over_r²SCAN's_highest_eV": {"r²SCAN": -0.02, "HSE06": 0.0, "DD-PBE0": 0.01, "HISS": 0.02}, "imaginary_wavenumber_cm⁻¹": 60, "zero-point_change_eV": 0.04, "prefactor_THz": {"100 °C": 1.1, "250 °C": 1.3, "400 °C": 1.5}}], "rates": {"100 °C": {"prefactor_THz": 2.4, "log10_of_the_rate_per_second": {"r²SCAN": -13.1, "HSE06": -13.0, "DD-PBE0": -12.8, "HISS": -12.6, "HSE06, relaxed": -13.1}, "range_in_decades": 0.5}, "250 °C": {"prefactor_THz": 2.8, "log10_of_the_rate_per_second": {"r²SCAN": -5.9, "HSE06": -5.8, "DD-PBE0": -5.7, "HISS": -5.5, "HSE06, relaxed": -5.9}, "range_in_decades": 0.4}, "400 °C": {"prefactor_THz": 3.0, "log10_of_the_rate_per_second": {"r²SCAN": -1.9, "HSE06": -1.8, "DD-PBE0": -1.7, "HISS": -1.6, "HSE06, relaxed": -1.9}, "range_in_decades": 0.3}}, "notes": ["Its rates count the other saddle given too, while the barrier and the prefactor beside them are those of r²SCAN's highest alone. A height over it is from single points at both saddles, as the search left them, with spin. Relaxed HSE06 takes HSE06's."]}], "barriers_of_the_other_hops_that_were_found,_in_r²SCAN_at_the_lower_cutoff_eV": [3.29], "notes": ["In r²SCAN, HSE06, DD-PBE0, HISS and relaxed HSE06, another charge's lowest form lies under the top of every hop that was found, so it may sooner change its charge in a film that has free electrons. Doing so in place may take more."]}], "note_on_the_runs": "A run of rough relaxations has up to four, with the time of all and the steps of the longest.", "run_times": ["rough r²SCAN relaxations of a search, in our DFT code, 3 runs (176 atoms): 1,066 to 2,485 s each on 8 vCPUs (AMD EPYC 9755, Intel Xeon).", "rough r²SCAN bands, with their saddles and descents, in our DFT code, 3 runs (176 atoms): 2,843 to 6,579 s each on 8 vCPUs (AMD EPYC, AMD EPYC 9755).", "r²SCAN saddle search and single point, in our DFT code (176 atoms): 1,443 s on 16 vCPUs (AMD EPYC 9755).", "single points in HSE06, DD-PBE0, HISS, with the search for lower states, in our DFT code (176 atoms): 273 s on one H100.", "HSE06 saddle search and single point, in our DFT code (176 atoms): 129 s on one H100.", "r²SCAN relaxation and single point, in our DFT code (176 atoms): 970 s on 16 vCPUs (Intel Xeon Platinum 8488C).", "single points in HSE06, DD-PBE0, HISS, with the search for lower states, in our DFT code (176 atoms): 6,128 s on 32 vCPUs (Intel Xeon).", "HSE06 relaxation and single point, in our DFT code (176 atoms): 1,521 s on 32 vCPUs (AMD EPYC).", "the whole cell's rough r²SCAN force constants, by finite differences, in our DFT code, 3 runs (176 atoms): 393 to 403 s each on one H100.", "single points in r²SCAN, HSE06, DD-PBE0, HISS, with the search for lower states, in our DFT code, 2 runs (176 atoms): 275 to 326 s each on one H100."]}